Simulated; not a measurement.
{"series": "Adsorption of the disubstituted silanes, SiH2X2, on β-Si₃N₄(0001) with 6.0 F and 6.0 NH per nm²", "what_changes": "the group X", "about": "These values are gathered from the members' own records, and the series may have further members that aren't given here. A pair of members is compared in the methods that have both. The methods disagree on it if two put it in opposite orders, each by more than any stated margin, and it's otherwise too close to tell if one is within that margin. Signs are counted likewise. A percentage is null where the mean size is within the margin. Agreement between methods doesn't show that they're right.", "quantities": [{"quantity": "adsorption energy, in eV", "methods_and_checks": ["Plane-wave PAW DFT, with one adsorbate in a periodic slab's cell. A learned potential proposed the poses, r²SCAN+rVV10 relaxed the best, and the other functionals took its lowest structure, which they relaxed again on metals and left as it was elsewhere, so another form may be lower in them. Each value is for the lowest structure found in which the adsorbate stays whole, counted from the clean slab and the free adsorbate, and is negative for binding. A member that reacted in every start, or in effect in its lowest structure, is missing. Reactions weren't searched for and no barrier was calculated, so a member with no remark on a lower product may be only metastable too. Members can also differ in their cell, as each one's coverage shows, and unlike surfaces in their slab's thickness and in how fully they're ended."], "members": [{"member": "SiH2I2", "note": "0.7 per nm²; no bond to the surface; its class is unchecked against measurements", "r²SCAN+rVV10": -0.48, "rev-vdW-DF2": -0.39, "RPBE-D3": -0.44, "HSE06-D3": -0.62, "ωB97M-V": -0.55}, {"member": "SiH2(NEt2)2", "note": "0.7 per nm²; no bond to the surface; its class is unchecked against measurements", "r²SCAN+rVV10": -0.75, "rev-vdW-DF2": -0.62, "RPBE-D3": -0.67, "HSE06-D3": -0.81, "ωB97M-V": -0.83}, {"member": "SiH2(NHtBu)2", "note": "0.7 per nm²; no bond to the surface; its class is unchecked against measurements", "r²SCAN+rVV10": -0.72, "rev-vdW-DF2": -0.6, "RPBE-D3": -0.65, "HSE06-D3": -0.79, "ωB97M-V": -0.79}], "agreement": {"margin": 0.05, "all methods": {"on_each_member's_sign": {"agree": 3, "disagree": 0}, "on_each_pair's_order": {"agree": 2, "disagree": 0, "too_close_to_tell": 1}}, "rev-vdW-DF2 against r²SCAN+rVV10": {"on_each_member's_sign": {"agree": 3, "disagree": 0}, "on_each_pair's_order": {"agree": 2, "disagree": 0, "too_close_to_tell": 1}, "mean_difference": 0.113, "mean_absolute_difference_as_percent_of_the_mean_size": 17.4, "mean_absolute_difference_in_changes_between_members_as_percent_of_their_mean_size": 14.8}, "RPBE-D3 against r²SCAN+rVV10": {"on_each_member's_sign": {"agree": 3, "disagree": 0}, "on_each_pair's_order": {"agree": 2, "disagree": 0, "too_close_to_tell": 1}, "mean_difference": 0.0633, "mean_absolute_difference_as_percent_of_the_mean_size": 9.7, "mean_absolute_difference_in_changes_between_members_as_percent_of_their_mean_size": 14.8}, "HSE06-D3 against r²SCAN+rVV10": {"on_each_member's_sign": {"agree": 3, "disagree": 0}, "on_each_pair's_order": {"agree": 2, "disagree": 0, "too_close_to_tell": 1}, "mean_difference": -0.09, "mean_absolute_difference_as_percent_of_the_mean_size": 13.8, "mean_absolute_difference_in_changes_between_members_as_percent_of_their_mean_size": 29.6}, "ωB97M-V against r²SCAN+rVV10": {"on_each_member's_sign": {"agree": 3, "disagree": 0}, "on_each_pair's_order": {"agree": 2, "disagree": 0, "too_close_to_tell": 1}, "mean_difference": -0.0733, "mean_absolute_difference_as_percent_of_the_mean_size": 11.3, "mean_absolute_difference_in_changes_between_members_as_percent_of_their_mean_size": 3.7}}}]}